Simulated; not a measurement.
{"series": "Local modes of N_O–N_O in bixbyite In₂O₃, by charge", "what_changes": "the charge", "about": "These values are gathered from the members' own records, and the series may have further members that aren't given here. A pair of members is compared in the methods that have both. The methods disagree on it if two put it in opposite orders, each by more than any stated margin, and it's otherwise too close to tell if one is within that margin. Signs are counted likewise. A percentage is null where the mean size is within the margin. Agreement between methods doesn't show that they're right.", "quantities": [{"quantity": "the harmonic wavenumber of the highest local vibrational mode of the defect's light atoms and their neighbours, in cm⁻¹", "methods_and_checks": ["Plane-wave PAW DFT in VASP, by finite displacements, in cells of 64 to 224 sites. Each method relaxes the defect itself, on one fixed lattice. A mode counts as local only outside the host's phonon bands, so a defect with none may still vibrate faster than one whose mode lies in a gap between them. Another method's value is for the mode that is highest in r²SCAN, though it may not be that method's own highest. It's r²SCAN's value times their ratio, which may be from a smaller cell or fewer k-points. A small v is a vacancy. For modes of heavier atoms, r²SCAN passed a check against 45 measured lines in semiconductors, with none in an oxide. It found no mode for one. Its harmonic values of the rest were 2.0% off on average and 9% at worst, and its changes between defects in one host were 8% off, with the right sign in 269 of the 270 that were over 3%. HSE06 was about 2% off, and PBEsol and RPBE 3 to 4% too low."], "members": [{"member": "+1", "note": "In r²SCAN it lies 59% above the host's phonon bands. The light atom with the largest share is N (50%), which is nearest to N at 1.41 Å and In at 2.22 Å.", "r²SCAN": 997.0, "HSE06": 1075.0, "PBEsol": 999.0, "RPBE": 986.0}, {"member": "+2", "note": "In r²SCAN it lies 117% above the host's phonon bands. The light atom with the largest share is N (50%), which is nearest to N at 1.29 Å and In at 2.25 Å.", "r²SCAN": 1361.0, "HSE06": 1444.0, "PBEsol": 1333.0, "RPBE": 1328.0}, {"member": "+3", "note": "In r²SCAN it lies 191% above the host's phonon bands. The light atom with the largest share is N (50%), which is nearest to N at 1.18 Å and In at 2.41 Å.", "r²SCAN": 1827.0, "PBEsol": 1779.0, "RPBE": 1761.0}], "agreement": {"margin": 10.0, "all methods": {"on_each_member's_sign": {"agree": 3, "disagree": 0}, "on_each_pair's_order": {"agree": 3, "disagree": 0}}, "PBEsol against r²SCAN": {"on_each_member's_sign": {"agree": 3, "disagree": 0}, "on_each_pair's_order": {"agree": 3, "disagree": 0}, "mean_difference": -24.7, "mean_absolute_difference_as_percent_of_the_mean_size": 1.9, "mean_absolute_difference_in_changes_between_members_as_percent_of_their_mean_size": 6.0}, "RPBE against r²SCAN": {"on_each_member's_sign": {"agree": 3, "disagree": 0}, "on_each_pair's_order": {"agree": 3, "disagree": 0}, "mean_difference": -36.7, "mean_absolute_difference_as_percent_of_the_mean_size": 2.6, "mean_absolute_difference_in_changes_between_members_as_percent_of_their_mean_size": 6.6}, "HSE06 against r²SCAN": {"on_each_member's_sign": {"agree": 2, "disagree": 0}, "on_each_pair's_order": {"agree": 1, "disagree": 0}, "mean_difference": 80.5, "mean_absolute_difference_as_percent_of_the_mean_size": 6.8, "mean_absolute_difference_in_changes_between_members_as_percent_of_their_mean_size": 1.4}}}]}